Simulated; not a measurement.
{"film": "amorphous InGaZnO₄ (cooled at 270 K/ps)", "defect": "one F in place of an O", "series": "F atoms in place of O in amorphous InGaZnO₄ (cooled at 270 K/ps), from site to site", "method": "Plane-wave PAW DFT in our DFT code, at the one k-point (¼, ¼, ¼) and at the film's own fixed lattice. r²SCAN found the structures, with the middle of a smooth cutoff at 330 eV in the searches and then at 540 eV. HSE06, DD-PBE0 and HISS are single points at those structures, at 510 eV. DD-PBE0 has 1/ε∞ = 0.279 of exact exchange, by the film's calculated ε∞, and HISS is a double range-separated hybrid. An even number of electrons was relaxed without spin, and then tested for a lower magnetic state in r²SCAN, but not in the hybrids. \"HSE06, relaxed\" is no single point, but has each structure converged again in HSE06. At each charge DFT relaxed starting structures about the site. Where a first round of those gave a form of the wanted sort, with an even number of electrons, a learned potential proposed more. The lowest form of that sort was taken, which needn't be the lowest in the cell. Where hops were searched, it then settled, step by step, into any lower minimum that it reaches with its charge kept, either over less than 0.2 eV or, if that minimum is no hop away, by a way no higher than its lowest hop. The film wasn't annealed about it. At +1 it's the ion F⁻ at the chosen O's site, or within 2.5 Å of it. At −1, r²SCAN searched for a form that traps two further electrons on metals, of which one lies within 4.2 Å of that site or of the ion. Where there is none, or the level (+1/−1) lies over the conduction edge, it's a shallow donor as far as this search shows, and any such trap is at most metastable. Its starts had the ion at or beside its site, so that form and level are for an ion that has had no time to diffuse away. Parting into a neutral vacancy and a distant ion is often lower, and is estimated apart, where both were calculated. That adds the vacancy's formation energy to that of the added ion that is its cell's lowest in r²SCAN, with no interaction or barrier. Charge 0 wasn't searched, since all three traps of one electron that we tested gave it to the band in a larger cell. A hop moves the defect by over 1.5 Å, or changes which anions are bonded to each other. It keeps its charge all the way, and in r²SCAN has a barrier back of at least 0.15 eV. Ways on which the charge leaves for a band weren't aimed at, and don't count. A move of under 2.5 Å counts only if the ion both loses a metal and gains one. Changing places with an O was hardly searched. A hop may only cross the void that it's in, and leaving that can take several times as much, so the lowest doesn't show how mobile it is. Its hops were aimed at places between the film's atoms. Most leave its own site vacant, though an O may move in. Those by way of a second vacancy, which may be far lower, weren't searched. A hop's barrier is r²SCAN's highest saddle over the start, with no zero-point energy or correction for images. Where it has several, those within 0.1 eV of that one were tested too, and some lower ones, as where its prefactor is large. Its rate adds the waiting time over any of them that lengthens the wait by a quarter or more in some method. An untested one may still be the slowest. A rate is along that one way, and counts no time in any minimum but the start. A hop's end may fall further. A single hop may be undone, so these aren't the activation energies of diffusion. Climbing-image nudged elastic bands (NEBs) ran towards the likeliest neighbouring minima. A saddle was sought at each hump, and any that converged was relaxed down both sides, until saddles, or NEBs with no hump, joined the two ends, or a few rounds had run. The lowest hops found are given, with each sort of end in turn. Rates are from harmonic transition-state theory with quantum modes and no thermal expansion, times Skodje and Truhlar's tunnelling factor for a parabolic barrier. A prefactor is one saddle's rate divided by exp(−barrier/kT), so it includes the zero-point energy, which the barrier leaves out. Every method's rate has r²SCAN's prefactor, in which any other mode within 15 cm⁻¹ of zero counts as 15. The modes are the whole cell's, at the lower cutoff. Structures and charges are r²SCAN's. A way that was still unjoined after a few rounds of NEBs was dropped, unless those put it under every joined hop, in which case more were run. In, Ga and Zn count as bonded to O, F or N within 2.65, 2.35 and 2.5 Å, and to Cl within 0.35 more. Two anions are bonded within 2.1 Å, or 2.3 with Cl. A metal's count of O leaves out an added O₂. Its bond to O is broken or made if it passes that length by 0.15 Å on both sides.", "film's_making": "The film is modelled by 8 cubic, periodic and stoichiometric cells of 168 atoms, with no surface and no hydrogen of their own. A learned potential cooled each from a melt, at 270 K/ps from 1,900 to 700 K, at no pressure. r²SCAN relaxed the cells to zero pressure, though a cube keeps a shear stress of about 1 GPa, and aged them: it put a vacancy (neutral, and +2) or a proton at each O, or a hydride beside each metal atom, relaxed, undid that and relaxed again, and kept any form that was over 0.04 eV lower with no O–O or metal–metal bond. A wider search can still find lower ones. A sputtered or ALD film isn't made so, and its structure may differ.", "known_errors": "At 14 sites of seven such defects in two compositions, r²SCAN's search was repeated with about twice the starts and paths. Two, of F and Cl in an O's place, found lower starts and hadn't ended. Of the others' 14 lowest barriers, eight stayed within 0.05 eV, and six fell, by 3 to 23%, so a lower hop is often missed. Converged again in cells four times as large, in r²SCAN at the lower cutoff, 13 barriers moved by 0.06 eV (root mean square; 4% of their mean), and one of them by about 20%. Another, which moves 26 atoms, didn't converge there. At the same structures, 94 r²SCAN barriers, none of them O₂'s, differed in VASP by 0.05 eV (root mean square; 4% of their mean), and the oxide ion's by 9%. Against the RPA at the same structures, 131 barriers of F, Cl, N₂ and the oxide ion differed by 8% in r²SCAN, 4% in HSE06, 5% in DD-PBE0 and 14% in HISS (root mean squares, over their mean of 1.3 eV). These defects' prefactors weren't tested, and nor was the harmonic approximation.", "lab_check": "We know of no measured barrier or rate that is surely this defect's, so these values are unchecked.", "cell": {"atoms": "In24 Ga24 Zn24 O96", "side_Å": 13.01, "film's_density_g/cm³": 5.75}, "site": "cell 3, site 101 (In2Ga), an O that was chosen at random, apart from its cell's others", "charges": [{"charge": "+1", "start": {"it_is": "a fluoride ion", "its_anions": [{"atom": "F", "its_metals_(and_how_many_O_each_has)": "Ga at 1.91 Å (4 O), In at 2.15 Å (4 O)", "Bader_charge_e": -0.78}]}, "search": "18 relaxations at neighbouring places, 13 NEBs and 11 saddles, some of which may be the same", "hops": [{"hop": "F moves to another place", "its_move_Å": 3.34, "its_metals": {"kept": "none", "lost": "InGa", "gained": "In2"}, "from_its_site_at_the_start_and_the_end_Å": [0.9, 3.8], "an_O_ends_within_1_Å_of_where_it_was": false, "saddles_on_the_way": 1, "film's_change": {"furthest_move": "F by 3.34 Å", "move_over_0.5_Å": "1 F"}, "saddle": {"its_unstable_mode_moves_most": "F", "its_anions": [{"atom": "F", "its_metals_(and_how_many_O_each_has)": "In at 2.25 Å (4 O), In at 2.51 Å (4 O)", "Bader_charge_e": -0.81}], "atoms_within_3.5_Å_of_the_moving_F_xyz": "F 0.00 0.00 0.00; In -1.31 -1.48 -1.07; In 1.40 1.93 0.77; O -2.18 -0.44 1.93; Ga -0.70 -0.28 3.03; O -3.02 -0.36 -0.81; O 0.29 -2.85 -1.37; O 3.09 1.03 0.16; O 0.59 3.21 -0.62; O 1.21 0.09 3.11; O 2.67 -1.94 0.66", "imaginary_wavenumber_cm⁻¹": 75}, "end": {"it_is": "a fluoride ion", "its_anions": [{"atom": "F", "its_metals_(and_how_many_O_each_has)": "In at 2.14 Å (5 O), In at 2.22 Å (5 O)", "Bader_charge_e": -0.78}]}, "end_over_the_start_eV": {"r²SCAN": 0.87, "HSE06": 0.89, "DD-PBE0": 0.9, "HISS": 0.94, "HSE06, relaxed": 0.89}, "barrier_eV": {"r²SCAN": 1.54, "HSE06": 1.55, "DD-PBE0": 1.6, "HISS": 1.71, "HSE06, relaxed": 1.54}, "barrier's_range_across_methods": {"eV": 0.17, "percent_of_their_mean": 10}, "zero-point_change_eV": -0.06, "rates": {"100 °C": {"prefactor_THz": 1200.0, "log10_of_the_rate_per_second": {"r²SCAN": -5.7, "HSE06": -5.9, "DD-PBE0": -6.6, "HISS": -8.0, "HSE06, relaxed": -5.8}, "range_in_decades": 2.2}, "250 °C": {"prefactor_THz": 1100.0, "log10_of_the_rate_per_second": {"r²SCAN": 0.2, "HSE06": 0.1, "DD-PBE0": -0.4, "HISS": -1.4, "HSE06, relaxed": 0.2}, "range_in_decades": 1.6}, "400 °C": {"prefactor_THz": 1100.0, "log10_of_the_rate_per_second": {"r²SCAN": 3.5, "HSE06": 3.4, "DD-PBE0": 3.0, "HISS": 2.2, "HSE06, relaxed": 3.5}, "range_in_decades": 1.2}}, "notes": ["Its prefactor is unusually large, as the modes are much softer at the saddle. The harmonic rate may be too high."]}]}], "note_on_the_runs": "A run of rough relaxations has up to four, with the time of all and the steps of the longest.", "run_times": ["rough r²SCAN relaxations of a search, in our DFT code, 5 runs (168 atoms): 361 to 903 s each on 4 vCPUs (AMD EPYC, Intel Xeon).", "rough r²SCAN bands, with their saddles and descents, in our DFT code, 13 runs (168 atoms): 439 to 11,111 s each on 4 vCPUs (AMD EPYC, Intel Xeon).", "r²SCAN saddle search and single point, in our DFT code (168 atoms): 707 s on 8 vCPUs (Intel Xeon).", "single points in HSE06, DD-PBE0, HISS, with the search for lower states, in our DFT code, 2 runs (168 atoms): 48 to 59 s each on one H100.", "HSE06 saddle search and single point, in our DFT code (168 atoms): 33 s on one H100.", "r²SCAN relaxation and single point, in our DFT code (168 atoms): 424 s on 8 vCPUs (Intel Xeon).", "HSE06 relaxation and single point, in our DFT code (168 atoms): 22 s on one H100.", "the whole cell's rough r²SCAN force constants, by finite differences, in our DFT code, 2 runs (168 atoms): 227 to 282 s each on one H100."]}